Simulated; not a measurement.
{"reaction": "Pt(CH3O)(MeCp)(CH3)2 + CH3OH → Pt(CH3O)2(MeCp)(CH3) + CH4", "what": "Protolysis in the gas: the CH3O of CH3OH takes the place of CH3 on Pt, and that leaves with its H.", "abbreviations": {"MeCp": "methylcyclopentadienyl, C6H7"}, "about": "One reaction of two uncharged molecules in the gas. The first is a precursor for atomic layer or chemical vapour deposition, a fragment of one or the product of its earlier exchanges, and the other a co-reactant, etchant, by-product or radical that it may meet. Such reactions run where doses overlap, and are only analogues of those on a surface. The reaction was listed by rule, so the same pair may react faster in another way, and its molecules may never have been made. Each is taken as a monomer, though some, such as BH3 and many of Al's, dimerise. Formulas show which atoms are joined, and no multiple bonds.", "method": {"program": "PySCF 2.15.1, in Gaussian basis sets with density fitting. Elements beyond Kr have scalar-relativistic core potentials, and lighter ones no relativity.", "search": "The learned potential OrbMol-v2 searched each molecule's shapes, conformers and spins. It sought the path from random guesses with the bonds half made, and by drawing the free molecules together, and followed each saddle down on both sides. Isomers of one complex are taken to interconvert freely.", "structures": "The lowest few forms of each molecule and the lowest path's saddles were relaxed in ωB97X-D3(BJ), in def2-TZVP with def2-SVP on C and H. So were that path's intermediates, and the reactants' complex and the deepest one where the potential binds them by over 34 kJ/mol, in one whole spin. That functional also gave the harmonic vibrations (by finite differences), the dipoles, the Mayer bond orders and the Hirshfeld charges, whose free atoms are spherical, spin-restricted Hartree–Fock ones.", "energies": "Single points on those structures in def2-TZVPD, with no counterpoise correction. ωB97M-V is the main method, and each molecule has the spin that is lowest in it. Open shells are unrestricted, and so is a singlet saddle, pair's complex or molecule with a partly filled d shell, where ωB97X-D3(BJ) finds that lower. Those states were tested for stability only in that functional, from which the others start. The d⁰ molecules of Cr, Ru and Os were tested too, unless a doubt says otherwise, but are taken as open shells only where all four functionals prefer that by 8 kJ/mol or more, since exact exchange favours it. Other singlet molecules are restricted and untested. r²SCAN has no exact exchange, and usually puts barriers too low. Spin–orbit coupling is left out, but for the levels of free O, OH and halogen atoms, which are from separate first-order PBE0 runs in our DFT code.", "thermal_terms": "Ideal gases at 1 bar, of rigid rotors with unscaled harmonic vibrations, each in one conformer. The entropy of modes under about 100 cm⁻¹ is damped by Grimme's formula. All the methods share these terms.", "rates": "Transition-state theory from the free reactants over each saddle, with Eckart's tunnelling. That is in series with their meeting, as hard spheres 5 Å across, and with the products' parting, by detailed balance with such a meeting (or for a single product, with its falling apart at kT/h). They're forward rates, in the limit of high pressure, with any complex in a steady state. An error of 10 kJ/mol changes one eightfold at 300 °C. The shared entropies' error can be tenfold too, and isn't in the spread."}, "known_errors": ["Against measurements on small molecules, ωB97M-V missed three of our five marks. Its reaction enthalpies are off by 7 kJ/mol on average (8%) in 27 cases with no transition metal, which passed, and by 20 (24%) in 14 with one, which missed. Its 16 rates of abstraction are off threefold on average, which passed. Its 12 other rates are off twentyfold, and their changes between like cases by 106%, which missed. The worst are its only two of transition metals: Ti(NMe2)4 with NH3 is ten million times too slow, for no known reason, and Fe(CO)4 with H2, which changes spin, 20,000 times too fast. Its 20 activation energies are off by 7 kJ/mol (42%), which missed. In that order CCSD(T), which lacks that Ti case, is off by 6%, 16%, elevenfold, eightfold and 21%. Four more cases have no calculated rate. Nearly all the rates are of silanes and germanes, and none is of Mo, W, Ru, Rh or Ir, nor of an exchange between centres, a silylation, an addition to an oxo or a transfer of O.", "In 47 random cases with a rate, most of them small, a separate search from other random starts gave one over ten times higher in 1 (2%), by 300,000 times, and over ten times lower in 2.", "DFT refines only the potential's lowest saddle for a stage, unless that fails. "], "molecules": {"Pt(CH3O)(MeCp)(CH3)2": {"spin": "singlet", "reacting_bonds": ["Pt–C 2.05 Å, order 0.95"], "charges_e": ["Pt +0.55"], "dipole_D": 3.32, "symmetry_number": 1}, "CH3OH": {"spin": "singlet", "reacting_bonds": ["H–O 0.96 Å, order 0.98"], "dipole_D": 1.78, "symmetry_number": 1}, "Pt(CH3O)2(MeCp)(CH3)": {"spin": "singlet", "reacting_bonds": ["Pt–O 1.99 Å, order 0.68"], "charges_e": ["Pt +0.60"], "dipole_D": 4.1, "symmetry_number": 1}, "CH4": {"spin": "singlet", "reacting_bonds": ["H–C 1.10 Å, order 1.00"], "dipole_D": 0.0, "symmetry_number": 12}}, "reaction_enthalpy_at_298_K_kJ_mol": {"ωB97M-V": 27.3, "PW6B95-D3(BJ)": 19.6, "PBE0-D3(BJ)": 26.6, "r²SCAN-D4": 10.1, "range": "17.2 kJ/mol, 82% of their mean size", "signs": "agree"}, "of_which_zero_point_kJ_mol": -3.9, "reaction_entropy_at_298_K_J_mol_K": -34.9, "ωB97M-V_reaction_free_energy_at_1_bar_kJ_mol": {"100 °C": 40.2, "200 °C": 43.6, "300 °C": 47.0, "400 °C": 50.4}, "paths": [{"whole_spin": "singlet", "tries": 200, "path": "The lowest found. A lower one may exist.", "stages": [{"saddle_between": "the reactants' complex and the products' complex, by descents on the potential, whose saddle is like this one", "imaginary_mode_cm-1": "1013i", "enthalpy_over_the_free_reactants_at_298_K_kJ_mol": {"ωB97M-V": 164.5, "PW6B95-D3(BJ)": 165.1, "PBE0-D3(BJ)": 148.4, "r²SCAN-D4": 128.7, "range": "36.4 kJ/mol, 24% of their mean size", "signs": "agree"}, "of_which_zero_point_kJ_mol": -9.8, "entropy_at_298_K_J_mol_K": -160.4, "parting": ["Pt–C 2.28 Å, order 0.53", "H–O 1.40 Å, order 0.29"], "forming": ["Pt–O 2.13 Å, order 0.41", "H–C 1.30 Å, order 0.53"], "other_bonds_between_the_two": ["Pt–H 1.85 Å, order 0.14"], "charge_on_the_first_reactants_atoms_e": 0.17, "structure_Å": "Pt 0.00 0.00 0.00; C 0.42 0.46 -1.91; H -0.14 -0.25 -2.53; H 1.51 0.34 -2.01; H 0.11 1.49 -2.11; C 0.71 2.03 0.73; H 1.56 2.32 1.39; H -0.18 2.13 1.36; H 0.68 2.74 -0.11; C -3.29 1.57 3.23; H -3.27 0.64 3.81; H -2.65 2.32 3.73; H -4.32 1.97 3.24; C -2.83 1.34 1.82; C -2.76 2.40 0.79; H -3.03 3.44 0.96; C -2.31 1.87 -0.37; H -2.14 2.40 -1.31; C -2.01 0.42 -0.16; H -2.40 -0.27 -0.91; C -2.43 0.17 1.25; H -2.41 -0.81 1.72; C 0.42 -2.67 -0.87; H 1.26 -2.75 -0.15; H -0.02 -3.68 -0.98; H 0.85 -2.38 -1.84; O -0.60 -1.80 -0.44; C 2.38 -0.80 1.60; H 3.47 -0.85 1.75; H 1.98 -1.83 1.70; H 1.95 -0.20 2.43; O 2.09 -0.25 0.34; H 1.47 1.00 0.53"}], "lowest_complexes_found": [{"what": "the reactants' complex", "enthalpy_over_the_free_reactants_at_298_K_kJ_mol": {"ωB97M-V": -48.3, "PW6B95-D3(BJ)": -43.3, "PBE0-D3(BJ)": -46.6, "r²SCAN-D4": -45.3, "range": "5.0 kJ/mol, 11% of their mean size", "signs": "agree"}, "entropy_at_298_K_J_mol_K": -153.7, "parting": ["Pt–C 2.05 Å, order 0.94", "H–O 0.99 Å, order 0.89"], "forming": ["Pt–O 3.45 Å, order 0.06", "H–C 3.04 Å, order 0.00"], "charge_on_the_first_reactants_atoms_e": 0.1}]}], "rates": {"°C": [100, 200, 300, 400], "log10_rate_constant_cm3_per_molecule_and_s": {"ωB97M-V": [-37.6, -32.7, -29.5, -27.3], "PW6B95-D3(BJ)": [-37.7, -32.8, -29.6, -27.3], "PBE0-D3(BJ)": [-35.3, -31.0, -28.1, -26.0], "r²SCAN-D4": [-32.6, -28.8, -26.3, -24.5], "range": [5.1, 4.0, 3.3, 2.8]}, "ωB97M-V_log10_chance_per_collision": [-28.2, -23.4, -20.2, -18.0], "ωB97M-V_limited_at_300_°C_by": "a saddle", "ωB97M-V_tunnelling_factor_at_the_highest_saddle": [2.1, 1.5, 1.3, 1.2]}, "doubts": ["Some of these results are doubtful; see the notes after them."], "notes_on_the_results": {"doubts": ["On the potential the singlet saddle's descent towards the products stops in a strained form, about 109 kJ/mol over them. The way between the two wasn't sought, so the barrier may be higher."]}, "run_times": ["search over shapes, conformers and spins, with the learned potential OrbMol-v2, 2 runs (27 to 28 atoms): 171 to 208 s each on 16 vCPUs (AMD EPYC).", "ωB97X-D3(BJ) relaxations and vibrations, and single points in four functionals, in PySCF (27 atoms): 5,007 s on 8 vCPUs (AMD EPYC).", "search over shapes, conformers and spins, with the learned potential OrbMol-v2, 2 runs (5 to 6 atoms): 9 to 12 s each on 4 vCPUs (AMD EPYC, Intel Xeon).", "ωB97X-D3(BJ) relaxations and vibrations, and single points in four functionals, in PySCF, 2 runs (5 to 6 atoms): 15 to 31 s each on 4 vCPUs (AMD EPYC).", "ωB97X-D3(BJ) relaxations and vibrations, and single points in four functionals, in PySCF (28 atoms): 8,410 s on 16 vCPUs (AMD EPYC).", "search for a reaction's path, with the learned potential OrbMol-v2, 2 runs (33 atoms): 1,761 to 1,984 s each on 16 vCPUs (AMD EPYC).", "ωB97X-D3(BJ) saddle search and vibrations, and single points in four functionals, in PySCF (33 atoms): 4,093 s on 16 vCPUs (AMD EPYC).", "ωB97X-D3(BJ) relaxation of a complex, its vibrations, and single points in four functionals, in PySCF (33 atoms): 6,695 s on 16 vCPUs (AMD EPYC).", "search for forms with the ligands in other places, with the learned potential OrbMol-v2 (28 atoms): 7 s on 4 vCPUs (AMD EPYC)."]}